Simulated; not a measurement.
{"formula": "Ca3BiRu4O14", "space_group": "R-3m", "property": "effective masses", "method": {"name": "r²SCAN without spin–orbit coupling or phonons, as the bare bands' conductivity masses, averaged over each edge's carriers at 300 K", "program": "The DFT code and BoltzTraP2 26.3.1", "known_error": "We have no test on magnets, whose masses depend strongly on the functional."}, "notes": ["A carrier's mass is the harmonic mean over directions.", "The distance to the next band is the least at one k-point, among the states within 0.1 eV of the edge.", "The masses are averaged over magnetic domains.", "The moments are held in their order, which a real crystal may have lost at 300 K. Another order, even of nearly the same energy, can halve or double a heavy mass.", "The remaining notes are on the crystal's structure and ground state.", "With spin–orbit coupling a gap in r²SCAN is usually too narrow, so it needn't be nearer the real one than the gap without.", "The magnetic orders were compared without spin–orbit coupling, which is strong on Ru, and can change which is lowest.", "r²SCAN can choose the wrong magnetic order, or give one to a crystal that really has none."], "caution": "Some of these results are doubtful; see the notes after them.", "values": {"electron_mass_mₑ": 1.4, "electron_masses_by_direction_mₑ": {"in the ab plane": 1.9, "along c": 0.95}, "electron_density_of_states_mass_mₑ": 1.8, "effective_density_of_conduction_states_at_300_K_per_cm3": 6.1e+19, "distance_to_the_next_conduction_band_of_its_spin_eV": 0.11, "hole_mass_mₑ": 0.81, "hole_masses_by_direction_mₑ": {"in the ab plane": 0.55, "along c": 46}, "hole_density_of_states_mass_mₑ": 2.7, "effective_density_of_valence_states_at_300_K_per_cm3": 1.1e+20, "distance_to_the_next_valence_band_of_its_spin_eV": 0.09}, "structure": {"cell": {"a": 7.201, "c": 17.653}, "sites": [["Ca", "9d", 0.5, 0, 0.5], ["Bi", "3a", 0, 0, 0], ["Ru", "3b", 0, 0, 0.5], ["Ru", "9e", 0.5, 0, 0], ["O", "6c", 0, 0, 0.1225], ["O", "18h", 0.1314, 0.8686, 0.4403], ["O", "18h", 0.1372, 0.8628, 0.6888]], "relaxed_in": "r²SCAN", "starting_structure": "a guess, made by putting other elements into another crystal's structure, and relaxing or resizing it with learned potentials"}, "ground_state": {"method": "r²SCAN", "program": "dft", "energy_above_hull_meV_per_atom": 0, "magnetic_order": "antiferromagnetic"}, "notes_on_the_results": {"notes": ["Spin–orbit coupling, which is left out, takes much of r²SCAN's gap, so the real masses may be far from these, and even several times lighter.", "The gap of these bands, 0.10 eV, is well under HSE06's, 0.77, but HSE06 can overstate the gaps of such compounds, so either may be the nearer.", "The real crystal may be a metal, without these band edges.", "The magnetic cell is twice as large as the crystal's primitive cell. That folds the bands, so the next band can be the same one, brought from another wavevector.", "The remaining notes are on the crystal's structure and ground state.", "In its magnetic order, a distortion shifts atoms by up to 0.05 Å, which is averaged out in the structure that is given.", "Without a U, the gap in r²SCAN of a compound with moments on an open d shell can be several times too narrow."]}, "run_times": {"this_property": ["r²SCAN single point with band energies, 7 runs (44 atoms, 72 k-points, spin-polarised): from 48 s (bands at 1 k-point) to 11 min (bands at 320 k-points) on 16 vCPUs (AMD EPYC), summing to 41 min.", "BoltzTraP2, band interpolation and Boltzmann transport (44 atoms, 12 bands, 748 irreducible k-points): 18 s on 4 vCPUs (AMD EPYC).", "Together these used 11 vCPU-hours."]}}